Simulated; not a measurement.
{"property": "nucleation of a metal on a surface: a small cluster, flat against heaped", "metal": "Zn", "atoms": 5, "substrate": "TiN(111), with a full layer of F in the places of the next N", "series": ["Zn clusters on TiN(111), with a full layer of F in the places of the next N, by the number of atoms", "Clusters of 5 atoms on TiN(111), with a full layer of F in the places of the next N, by the metal", "Clusters of 5 Zn atoms, by the substrate"], "slab": "The slab was cut from the bulk crystal, with 7 atomic layers, of which 4 are Ti. The lowest 3 are held at the bulk's places. A held layer of O covers its back. Its cell has 108 atoms. The full, ordered layer is an idealised ending.", "method": "Plane-wave PAW DFT, with a dipole correction, a 3×3 k-mesh and 0.15 eV of Gaussian smearing, from which the energies are extrapolated to none. r²SCAN+rVV10 (cutoff 570 eV) chose the structures. RPBE (510 eV) and PBEsol (510 eV) relaxed those again wherever they give a value, with no wider search. All are on r²SCAN+rVV10's lattice. In the DFT code each final energy had a search for lower electronic states with collinear spins, which doesn't try every magnetic order. There is no spin–orbit, zero-point or thermal term, and no vibrations were calculated. The free atom is in each method's lowest state, which needn't be the real atom's.", "search": "The learned potentials PET-MAD-S v1.6.0 and PET-OMat-S v1.0.0 (with D3) and a third one relaxed 470 random, grown and altered starts, and any that split or came within 4.3 Å of its periodic image was dropped. r²SCAN+rVV10 at 450 eV on a 2×2 k-mesh shifted off Γ began to relax 21 of their low structures, and went on with 9, of which 4 had the full settings. A potential also chose some of the relaxations' steps, but every structure here ends on DFT's own forces (at most 0.06 eV/Å, or 0.08 in the other relaxed methods).", "definitions": "A cluster is heaped if an atom sits on top of others, or stands over 1.2 Å above one and clearly further from the slab, so an upright one counts. Any other is called flat, and can be tilted, puckered or even three-dimensional. Either may be a saddle. One under which a bond of the slab has parted counts apart, as reacted. Reactions, alloying and defects weren't searched for. But for their difference, the energies are of the lower of flat and heaped, and a positive binding is a gain.", "known_errors": "This method missed our own marks against measurements. In r²SCAN+rVV10, dimers' binding on metals had a median error of 47% (0.09 eV; always guessing the measured median gives 34%), too strong in 6 of 14, with the right sign in 10 of 11 changes over 0.1 eV. Lone atoms' binding, nearly all on metals, had a median error of 26% (0.53 eV; always guessing the measured median gives 15%), too strong in 21 of 26, with the right sign in 48 of 62 changes over 0.1 eV. Whether the flat cluster of six is the lower gave the observed wetting in 50 of 59 pairs, and wrongly said 'wets' in 9 and 'does not wet' in 0, while guessing that metals alone are wetted gets 50. No nitride, silica or passivated face was among these. A search of twice the effort from another seed, on 25 random pairs of this sort, ended over 0.1 eV lower for 8 of 129 structures and as much higher for 1 (by at most 1.2 eV, or 11% of that one's binding against free atoms). It found 6 forms that the first hadn't, and missed 3. With a denser mesh (and a metal one layer thicker) or a wider sheet, the binding per atom of 12 clusters of four against free atoms moved by at most 0.09 eV (2%). Heaped less flat moved by at most 0.11 eV (10% of its mean size), but for one case whose new search missed the lowest heap, by 2.0 eV.", "doubts": ["Some of these results are doubtful; see the notes after them."], "energies_eV": {"heaped less flat, for the whole cluster (positive if flat is lower)": {"r²SCAN+rVV10": -0.48, "RPBE": -0.3, "PBEsol": -0.62}, "binding per atom, against lone adatoms": {"r²SCAN+rVV10": 0.34, "RPBE": 0.09, "PBEsol": 0.37}, "binding of the last atom, against a lone adatom": {"r²SCAN+rVV10": 0.34, "RPBE": 0.09, "PBEsol": 0.33}, "energy per atom over the bulk metal": {"r²SCAN+rVV10": 1.23, "RPBE": 0.62, "PBEsol": 1.19}, "binding per atom, against free atoms": {"r²SCAN+rVV10": 0.45, "RPBE": 0.12, "PBEsol": 0.39}, "binding against two clusters, of 3 and 2 atoms": {"r²SCAN+rVV10": 1.06, "RPBE": 0.44, "PBEsol": 1.16}}, "agreement_on_the_sign": {"heaped less flat, for the whole cluster (positive if flat is lower)": "all 3 methods agree", "binding per atom, against lone adatoms": "all 3 methods agree"}, "structures_in_r²SCAN+rVV10": {"surface_cell_ang": [[10.35, 0.0], [-5.17, 8.96]], "flat": {"shape": "planar", "raised_atoms": 0, "distances_between_neighbours_ang": [2.67, 2.68, 2.69, 2.69, 2.72, 2.73], "each_atom's_nearest_in_the_slab_ang": ["F 3.18, F 3.37, F 3.58", "F 3.19, F 3.22", "F 3.17, F 3.33, F 3.61", "F 3.17, F 3.40, F 3.61", "F 3.14, F 3.44"], "heights_over_the_clean_slab's_highest_atom_but_H_ang": [2.87, 2.84, 2.86, 2.89, 2.89], "largest_move_of_a_slab_atom_but_H_ang": 0.01, "bader_charge_e": 0.16, "atoms'_Hirshfeld_moments_muB": [0.0, 0.0, 0.0, 0.0, 0.0], "moment_of_the_cell_muB": 0.0, "work_function_eV": 4.44, "binding_within_the_cluster_lifted_off_and_frozen_eV": 1.08, "binding_of_that_frozen_cluster_to_the_slab_eV": 0.71, "distance_to_its_periodic_image_ang": 5.2, "atoms_from_its_middle_ang": ["Zn 2.63 0.46 0.00", "Zn 0.00 0.00 -0.03", "Zn -2.64 -0.46 -0.01", "Zn -0.88 -2.54 0.02", "Zn 0.88 2.54 0.02"], "nearest_slab_atoms_ang": ["F 1.28 3.69 -2.87", "F -1.31 -3.77 -2.87", "F -1.30 -0.79 -2.87", "F 1.28 0.71 -2.86", "F -3.89 0.71 -2.87", "F 3.87 -0.79 -2.87", "F 3.87 2.20 -2.87", "F -3.89 -2.28 -2.86", "F 1.28 -2.28 -2.87", "F -1.30 2.20 -2.86"]}, "heaped": {"shape": "three-dimensional", "raised_atoms": 1, "distances_between_neighbours_ang": [2.56, 2.57, 2.58, 2.58, 2.58, 2.59, 2.63], "each_atom's_nearest_in_the_slab_ang": ["F 3.33", "F 5.20", "F 3.28", "F 3.26", "F 3.35"], "heights_over_the_clean_slab's_highest_atom_but_H_ang": [3.12, 5.13, 2.84, 2.97, 2.99], "largest_move_of_a_slab_atom_but_H_ang": 0.06, "bader_charge_e": 0.12, "atoms'_Hirshfeld_moments_muB": [0.0, 0.0, 0.0, 0.0, 0.0], "moment_of_the_cell_muB": 0.0, "work_function_eV": 4.47, "binding_within_the_cluster_lifted_off_and_frozen_eV": 1.75, "binding_of_that_frozen_cluster_to_the_slab_eV": 0.51, "distance_to_its_periodic_image_ang": 5.4, "atoms_from_its_middle_ang": ["Zn -0.55 -0.43 -0.29", "Zn 0.70 0.60 1.72", "Zn -2.54 -2.12 -0.57", "Zn 0.39 1.97 -0.44", "Zn 1.99 -0.02 -0.42"], "nearest_slab_atoms_ang": ["F 0.85 0.85 -3.47", "F -1.73 -3.62 -3.38", "F -1.73 -0.66 -3.40", "F 3.45 -0.64 -3.38", "F -4.33 -2.14 -3.45", "F 0.84 3.84 -3.40", "F -1.73 2.35 -3.38"]}}, "lone_adatom": {"binding_against_the_free_atom_eV": {"r²SCAN+rVV10": 0.11, "RPBE": 0.02, "PBEsol": 0.02}, "in_r²SCAN+rVV10": {"each_atom's_nearest_in_the_slab_ang": ["F 3.38"], "heights_over_the_clean_slab's_highest_atom_but_H_ang": [2.92], "largest_move_of_a_slab_atom_but_H_ang": 0.04, "bader_charge_e": 0.04, "atoms'_Hirshfeld_moments_muB": [0.0], "moment_of_the_cell_muB": 0.0, "work_function_eV": 4.33}}, "free_atom's_unpaired_electrons": {"r²SCAN+rVV10": 0.0, "RPBE": 0.0, "PBEsol": 0.0}, "bulk_metal_cohesive_energy_eV": {"r²SCAN+rVV10": 1.69, "RPBE": 0.74, "PBEsol": 1.58}, "clean_slab_in_r²SCAN+rVV10": {"work_function_eV": 4.28}, "other_runs": "Those of the lone adatom, the clean slab and the other references are in this pair's record of two atoms, and each smaller cluster's in its own.", "notes_on_the_results": {"doubts": ["With 5 Zn a learned potential gave a lower structure that came too near its periodic image, such as an endless chain, so a larger cell may hold a lower and longer shape."]}, "run_times": ["relaxations with a learned potential, and not DFT, 5 runs (113 atoms): 1 to 20 s each on one shared H100.", "search for a cluster's structures on the learned potential PET-MAD-S v1.6.0 (113 atoms): 444 s on 8 vCPUs (Intel Xeon).", "search for a cluster's structures on the learned potential PET-OMat-S v1.0.0 (113 atoms): 446 s on 8 vCPUs (AMD EPYC).", "r²SCAN+rVV10 points of a first look at a cluster, in the DFT code, 4 runs (113 atoms): 11 s each on one H100.", "r²SCAN+rVV10 points of a first look at a cluster (first steps chosen on PET-MAD-S v1.6.0, corrected to them), in the DFT code, 6 runs (113 atoms): 18 to 22 s each on one H100.", "r²SCAN+rVV10 points of a first look at a cluster (first steps chosen on PET-OMat-S v1.0.0, corrected to them), in the DFT code, 11 runs (113 atoms): 17 to 27 s each on one H100.", "r²SCAN+rVV10 points that relax a cluster (first steps chosen on PET-OMat-S v1.0.0, corrected to them), in the DFT code, 7 runs (113 atoms): 17 to 33 s each on one H100.", "r²SCAN+rVV10 points that relax a cluster, in the DFT code, 2 runs (113 atoms): 13 to 15 s each on one H100.", "r²SCAN+rVV10 points that relax a cluster, with the search for lower states (first steps chosen on PET-OMat-S v1.0.0, corrected to them), in the DFT code, 2 runs (113 atoms): 76 to 89 s each on one H100.", "r²SCAN+rVV10 points that relax a cluster, with the search for lower states, in the DFT code, 2 runs (113 atoms): 46 to 47 s each on one H100.", "RPBE points that relax a cluster, with the search for lower states (first steps chosen on PET-OMat-S v1.0.0, corrected to them), in the DFT code (113 atoms): 65 s on one H100.", "PBEsol points that relax a cluster, with the search for lower states (first steps chosen on PET-OMat-S v1.0.0, corrected to them), in the DFT code (113 atoms): 29 s on one H100.", "r²SCAN+rVV10 single points of a cluster lifted off its slab, with the search for lower states, in the DFT code, 2 runs (5 atoms): 10 to 11 s each on one H100.", "RPBE points that relax a cluster, with the search for lower states, in the DFT code (113 atoms): 40 s on one H100.", "PBEsol points that relax a cluster, with the search for lower states, in the DFT code (113 atoms): 37 s on one H100."]}